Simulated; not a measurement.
{"formula": "Y5In3S", "space_group": "P6_3/mcm", "property": "magnetic ground state among collinear orders", "method": {"name": "r²SCAN", "program": "dft", "known_error": "On metals with no moment on V to Ni or in an f shell in our tests, it told rightly whether a magnet has a net moment or is an antiferromagnet in 4 of 7, gave moments to 7 of 18 that have no magnetic order, and made weak magnets' moments several times too large. Its competing phases and elements may have used any of our builds. Put on one zero, their energies agreed within 0.13 meV per atom in nine of ten, but about one magnetic run in fifty ended in another state."}, "notes": ["The moments are spins alone, and a site's is that within a sphere whose radius is about 0.4 of its atom's shortest bond.", "A label such as Y1 counts that element's sites, in the structure's order."], "caution": "Some of these results are doubtful; see the notes after them.", "values": {"magnetic_order": "ferromagnetic", "kind_of_order_is_decided_in_this_method": false, "net_moment_μB_per_formula_unit": 0.87, "magnetisation_T": 0.042, "site_moments_μB": {"Y1": 0.05, "Y2": 0.05}, "spin_polarisation_at_fermi_level_percent": -28, "list_of_orders": [{"order": "parallel spins", "energy_meV_per_magnetic_atom": 0}, {"order": "no moments", "energy_meV_per_magnetic_atom": 3.8}]}, "structure": {"cell": {"a": 9.137, "c": 6.677}, "sites": [["Y", "4d", "1/3", "2/3", 0], ["Y", "6g", 0.2421, 0, 0.25], ["In", "6g", 0.5955, 0, 0.25], ["S", "2b", 0, 0, 0]], "relaxed_in": "r²SCAN", "starting_structure": "a guess, made by putting other elements into another crystal's structure, and relaxing or resizing it with learned potentials"}, "ground_state": {"method": "r²SCAN", "program": "dft", "energy_above_hull_meV_per_atom": 0}, "notes_on_the_results": {"notes": ["By their coarse meshes of k-points, the list's energies can be several meV off.", "The polarisation is averaged over about 0.1 eV, and is negative since it favours the minority spin.", "The magnetic order is undecided, since the lowest states are too close to rank with confidence. One of them has no moments, and the values are for another. The pairs that S bridges at over 140° are Y–S–Y at 5.54 Å (180°). DFT often gives a metal weak moments that the real one lacks, so this one's may not be real.", "This is the lowest state found from eight collinear starts. The list's distances and energies, per Y, are from rougher runs with fewer k-points, on the structure relaxed from parallel spins. With the two compared states relaxed and with the full k-points, the best other state lies 3.5 meV per Y higher. Most of the moment lies outside the spheres of the atoms that count as magnetic, so these energies aren't couplings between those atoms' spins."]}}